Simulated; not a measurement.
{"reaction": "IrCl(CO)3 + CH3 → Ir(CO)3 + CH3Cl", "what": "Abstraction in the gas: CH3 takes Cl from Ir.", "about": "One reaction of two uncharged molecules in the gas. The first is a precursor for atomic layer or chemical vapour deposition, a fragment of one or the product of its earlier exchanges, and the other a co-reactant, etchant, by-product or radical that it may meet. Such reactions run where doses overlap, and are only analogues of those on a surface. The reaction was listed by rule, so the same pair may react faster in another way, and its molecules may never have been made. Each is taken as a monomer, though some, such as BH3 and many of Al's, dimerise. Formulas show which atoms are joined, and no multiple bonds.", "method": {"program": "PySCF 2.15.1, in Gaussian basis sets with density fitting. Elements beyond Kr have scalar-relativistic core potentials, and lighter ones no relativity.", "search": "The learned potential OrbMol-v2 searched each molecule's shapes, conformers and spins. It sought the path from random guesses with the bonds half made, and by drawing the free molecules together, and followed each saddle down on both sides. Isomers of one complex are taken to interconvert freely.", "structures": "The lowest few forms of each molecule and the lowest path's saddles were relaxed in ωB97X-D3(BJ), in def2-TZVP with def2-SVP on C and H. So were that path's intermediates, and the reactants' complex and the deepest one where the potential binds them by over 34 kJ/mol, in one whole spin. That functional also gave the harmonic vibrations (by finite differences), the dipoles, the Mayer bond orders and the Hirshfeld charges, whose free atoms are spherical, spin-restricted Hartree–Fock ones.", "energies": "Single points on those structures in def2-TZVPD, with no counterpoise correction. ωB97M-V is the main method, and each molecule has the spin that is lowest in it. Open shells are unrestricted, and so is a singlet saddle, pair's complex or molecule with a partly filled d shell, where ωB97X-D3(BJ) finds that lower. Those states were tested for stability only in that functional, from which the others start. The d⁰ molecules of Cr, Ru and Os were tested too, unless a doubt says otherwise, but are taken as open shells only where all four functionals prefer that by 8 kJ/mol or more, since exact exchange favours it. Other singlet molecules are restricted and untested. r²SCAN has no exact exchange, and usually puts barriers too low. Spin–orbit coupling is left out, but for the levels of free O, OH and halogen atoms, which are from separate first-order PBE0 runs in our DFT code.", "CCSD(T)": "On restricted Hartree–Fock orbitals with a frozen core, in def2-TZVPP, plus MP2's change on going to def2-QZVPP. It isn't extrapolated to a complete basis. Transition metals' outer s and p shells, and the d shells of Ga to Br and In to I, are correlated in these valence bases with no counterpoise correction, which overbinds their saddles and complexes (by up to 26 kJ/mol, or 39%, in a few tests in MP2).", "thermal_terms": "Ideal gases at 1 bar, of rigid rotors with unscaled harmonic vibrations, each in one conformer. The entropy of modes under about 100 cm⁻¹ is damped by Grimme's formula. All the methods share these terms.", "rates": "Transition-state theory from the free reactants over each saddle, with Eckart's tunnelling. That is in series with their meeting, as hard spheres 5 Å across, and with the products' parting, by detailed balance with such a meeting (or for a single product, with its falling apart at kT/h). They're forward rates, in the limit of high pressure, with any complex in a steady state. An error of 10 kJ/mol changes one eightfold at 300 °C. The shared entropies' error can be tenfold too, and isn't in the spread."}, "known_errors": ["Against measurements on small molecules, ωB97M-V missed three of our five marks. Its reaction enthalpies are off by 7 kJ/mol on average (8%) in 27 cases with no transition metal, which passed, and by 20 (24%) in 14 with one, which missed. Its 16 rates of abstraction are off threefold on average, which passed. Its 12 other rates are off twentyfold, and their changes between like cases by 106%, which missed. The worst are its only two of transition metals: Ti(NMe2)4 with NH3 is ten million times too slow, for no known reason, and Fe(CO)4 with H2, which changes spin, 20,000 times too fast. Its 20 activation energies are off by 7 kJ/mol (42%), which missed. In that order CCSD(T), which lacks that Ti case, is off by 6%, 16%, elevenfold, eightfold and 21%. Four more cases have no calculated rate. Nearly all the rates are of silanes and germanes, and none is of Mo, W, Ru, Rh or Ir, nor of an exchange between centres, a silylation, an addition to an oxo or a transfer of O.", "In 47 random cases with a rate, most of them small, a separate search from other random starts gave one over ten times higher in 1 (2%), by 300,000 times, and over ten times lower in 2.", "DFT refines only the potential's lowest saddle for a stage, unless that fails. "], "molecules": {"IrCl(CO)3": {"spin": "singlet", "reacting_bonds": ["Ir–Cl 2.33 Å, order 0.75"], "charges_e": ["Ir -0.00"], "dipole_D": 2.78, "symmetry_number": 2}, "CH3": {"spin": "doublet", "dipole_D": 0.0, "symmetry_number": 6}, "Ir(CO)3": {"spin": "doublet", "charges_e": ["Ir -0.07"], "dipole_D": 0.44, "symmetry_number": 2}, "CH3Cl": {"spin": "singlet", "reacting_bonds": ["C–Cl 1.77 Å, order 0.97"], "charges_e": ["C -0.08"], "dipole_D": 1.95, "symmetry_number": 3}}, "reaction_enthalpy_at_298_K_kJ_mol": {"ωB97M-V": 36.2, "PW6B95-D3(BJ)": 28.3, "PBE0-D3(BJ)": 28.8, "r²SCAN-D4": 42.1, "CCSD(T)": 45.0, "range": "16.7 kJ/mol, 46% of their mean size", "signs": "agree"}, "of_which_zero_point_kJ_mol": 14.8, "reaction_entropy_at_298_K_J_mol_K": 13.4, "ωB97M-V_reaction_free_energy_at_1_bar_kJ_mol": {"100 °C": 31.0, "200 °C": 29.8, "300 °C": 28.8, "400 °C": 27.9}, "paths": [{"whole_spin": "doublet", "tries": 288, "path": "The lowest found. A lower one may exist.", "stages": [{"saddle_between": "the reactants' complex and the products' complex, by descents in DFT", "imaginary_mode_cm-1": "548i", "enthalpy_over_the_free_reactants_at_298_K_kJ_mol": {"ωB97M-V": 81.7, "PW6B95-D3(BJ)": 60.2, "PBE0-D3(BJ)": 59.0, "r²SCAN-D4": 55.2, "CCSD(T)": 83.3, "range": "28.1 kJ/mol, 41% of their mean size", "signs": "agree"}, "of_which_zero_point_kJ_mol": 9.6, "entropy_at_298_K_J_mol_K": -111.0, "parting": ["Ir–Cl 2.53 Å, order 0.46"], "forming": ["C–Cl 2.10 Å, order 0.50"], "charge_on_the_first_reactants_atoms_e": -0.05, "spin_on_them": 0.53, "structure_Å": "Ir 0.00 0.00 0.00; C -0.67 -1.70 0.36; O -1.09 -2.75 0.58; C 1.87 -0.51 0.11; O 2.96 -0.82 0.18; C -1.74 0.86 -0.13; O -2.76 1.36 -0.20; Cl 0.92 2.30 -0.52; C 1.68 4.19 -1.06; H 2.40 4.41 -0.26; H 2.12 4.02 -2.04; H 0.79 4.83 -1.06"}], "lowest_complexes_found": [{"what": "the reactants' complex", "enthalpy_over_the_free_reactants_at_298_K_kJ_mol": {"ωB97M-V": -78.5, "PW6B95-D3(BJ)": -75.9, "PBE0-D3(BJ)": -83.2, "r²SCAN-D4": -80.5, "range": "7.3 kJ/mol, 9% of their mean size", "signs": "agree"}, "entropy_at_298_K_J_mol_K": -143.8, "parting": ["Ir–Cl 2.35 Å, order 0.73"], "forming": ["C–Cl 3.26 Å, order 0.00"], "other_bonds_between_the_two": ["Ir–C 2.15 Å, order 0.82"], "charge_on_the_first_reactants_atoms_e": 0.08, "spin_on_them": 0.82}]}], "rates": {"°C": [100, 200, 300, 400], "log10_rate_constant_cm3_per_molecule_and_s": {"ωB97M-V": [-23.7, -21.3, -19.7, -18.6], "PW6B95-D3(BJ)": [-20.7, -18.9, -17.8, -16.9], "PBE0-D3(BJ)": [-20.5, -18.8, -17.6, -16.8], "r²SCAN-D4": [-20.0, -18.4, -17.3, -16.5], "CCSD(T)": [-23.9, -21.5, -19.9, -18.7], "range": [3.9, 3.1, 2.6, 2.2]}, "ωB97M-V_log10_chance_per_collision": [-14.5, -12.1, -10.6, -9.5], "ωB97M-V_limited_at_300_°C_by": "a saddle", "ωB97M-V_tunnelling_factor_at_the_highest_saddle": [1.2, 1.1, 1.1, 1.1]}, "doubts": ["An open 5d shell has strong spin–orbit coupling, which is left out, and can move these energies by tens of kJ/mol."], "run_times": ["search over shapes, conformers and spins, with the learned potential OrbMol-v2, 4 runs (4 to 8 atoms): 13 to 31 s each on 4 vCPUs (AMD EPYC, Intel Xeon).", "ωB97X-D3(BJ) relaxations and vibrations, and single points in four functionals, in PySCF, 2 runs (7 to 8 atoms): 738 to 3,676 s each on 16 vCPUs (AMD EPYC, Intel Xeon).", "ωB97X-D3(BJ) relaxations and vibrations, and single points in four functionals, in PySCF, 2 runs (4 to 5 atoms): 17 to 38 s each on 4 vCPUs (AMD EPYC).", "search for a reaction's path, with the learned potential OrbMol-v2, 2 runs (12 atoms): 174 to 493 s each on 16 vCPUs (AMD EPYC).", "ωB97X-D3(BJ) saddle search and vibrations, and single points in four functionals, in PySCF (12 atoms): 4,511 s on 8 vCPUs (Intel Xeon).", "ωB97X-D3(BJ) relaxation of a complex, its vibrations, and single points in four functionals, in PySCF (12 atoms): 1,248 s on 8 vCPUs (AMD EPYC).", "CCSD(T) in a triple-zeta basis, and MP2 in that and a quadruple-zeta one, in PySCF (12 atoms): 16,028 s on 32 vCPUs (AMD EPYC).", "CCSD(T) in a triple-zeta basis, and MP2 in that and a quadruple-zeta one, in PySCF, 2 runs (7 to 8 atoms): 1,254 to 3,287 s each on 16 vCPUs (AMD EPYC).", "CCSD(T) in a triple-zeta basis, and MP2 in that and a quadruple-zeta one, in PySCF, 2 runs (4 to 5 atoms): 11 to 18 s each on 4 vCPUs (AMD EPYC)."]}